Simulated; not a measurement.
{"property": "how strain changes a point defect's energies", "host": "rock-salt MgO", "formula": "MgO", "defect": "Ga on a site of Mg paired with Sc on a site of Mg", "symbol": "Ga_Mg–Sc_Mg", "method": "Plane-wave PAW DFT, in a supercell of 160 sites with one k-point away from Γ, Gaussian smearing of 0.01 eV and no symmetry, at 0 K and without vibrations, dispersion or spin–orbit coupling. Each charge starts from its own lowest site, structure and spin, which a search of many sites, rebonded shapes and random moves had found in r²SCAN and HSE06, without strain and with an older build. HSE06 relaxed the atoms to 0.005 eV/Å without strain, and to 0.01 at each strain of the series. DD-r²SCAN and r²SCAN each moved the atoms again, without strain. Each method has its own lattice and elastic constants, and its cutoff's middle is 510 eV in HSE06, 570 eV in DD-r²SCAN and 570 eV in r²SCAN. DD-r²SCAN is a dielectric-dependent global hybrid on r²SCAN, whose 33.3% of exact exchange is the inverse of r²SCAN's optical permittivity. G₀W₀ gives only the slope of the host's gap, on r²SCAN's orbitals and lattice and among 6×6×6 k-points. Each relaxed cell was searched for lower electronic states, with an open shell's net spin held. A strained one starts from the unstrained structure and magnetic order, so another form may come lower under strain. Dipoles come from the stress less the perfect supercell's, averaged over the defect's own symmetry. Charged formation energies have Kumagai and Oba's correction, with r²SCAN's static permittivity and its slope in the strain. Their dipoles take the band edge's own slope, in place of the program's estimated offset.", "known_error": "Against measurements, and as a share of their mean size, HSE06 missed the volumes of 12 dopants in Si, Ge, GaAs and diamond by 20% on average, the pressure shifts of 16 levels in Si, Ge, GaAs and InP by 19%, and the traceless dipoles of 6 defects in Si and diamond by 26%, with every clear sign right. Most of those levels' shifts are largely the band's own. No other host was checked, and so no oxide or nitride.", "definitions": "Strain and stress are positive in tension. The conventional cell's a lies along x and its b in the plane of x and y, and tensors are listed as xx, yy, zz, yz, xz and xy. The elastic dipole is minus the formation energy's slope in the strain, with the atoms' chemical potentials fixed. The relaxation volume is that energy's slope in the pressure, where 1 Å³ is 6.24 meV/GPa. It's the crystal's change of volume at a fixed number of sites. An atom's listed neighbours are only its nearest, and may leave out bonds that are over about a tenth longer. A charged defect's values depend on where its electrons go, and have the Fermi level tied to the valence band's top unless they name the conduction band. Where a strain splits either edge, dipoles and slopes take its mean, while the series takes the highest valence state and the lowest conduction one. Under biaxial strain the crystal is a film on the named plane with a free face, and under uniaxial stress a bar along the named direction with free sides, both by linear elasticity. Slopes are for the printed orientation under each equivalent plane or direction. The series takes at each sign the one that lowers the energy most, as if the defect could turn. Each charge is oriented and turned by itself, so the difference of two charges' printed slopes needn't be a level's.", "notes": ["At the charge +2: In the search this pair lay above its separated parts at every Fermi level, so it isn't bound, and would last only while they can't move.", "All the methods share a supercell and k-point that needn't have the host's symmetry. Where an unpaired electron has nearly equal orbitals to choose from, that can pick one or turn the dipole."], "host_crystal": {"space_group": "Fm-3m", "a_b_c_Å": {"HSE06": [4.202, 4.202, 4.202], "DD-r²SCAN": [4.166, 4.166, 4.166], "r²SCAN": [4.204, 4.204, 4.204]}, "volume_per_atom_Å3": {"HSE06": 9.27, "DD-r²SCAN": 9.04, "r²SCAN": 9.29}, "bulk_modulus_GPa": {"HSE06": 167, "DD-r²SCAN": 181, "r²SCAN": 167}, "elastic_constants_in_HSE06_GPa": {"C11": 306, "C12": 97, "C44": 155}, "band_gap_eV": {"HSE06": 6.55, "DD-r²SCAN": 8.94, "r²SCAN": 5.69}, "gap_under_pressure_meV_per_GPa": {"HSE06": 64.5, "DD-r²SCAN": 64.7, "r²SCAN": 61.2, "G₀W₀": 73.0}, "dipole_to_add_per_unit_charge_for_the_conduction_band_in_HSE06_eV": [10.8, 10.8, 10.8, 0.0, 0.0, 0.0]}, "states": [{"charge": 2, "net_spin_μB": 0, "structure_in_HSE06": {"point_group_within_0.1_Å": "mm2", "in_words": "One Sc has 6 O at 2.07 to 2.12 Å, and lies on a site of Mg, which in the perfect crystal has 6 neighbours at a mean 2.10 Å. One Ga has 6 O at 1.99 to 2.07 Å, and lies on a site of Mg, which in the perfect crystal has 6 neighbours at a mean 2.10 Å.", "nearest_atoms_Å": ["Ga 1.08 0.00 1.08", "Sc -1.08 0.00 -1.08", "O 1.04 0.00 3.07", "O 3.06 0.00 1.04", "O 1.03 2.01 1.03", "O 1.03 -2.01 1.03", "O -3.15 0.00 -1.05", "O -1.05 0.00 -3.15", "O -0.99 0.00 1.04", "O 1.04 0.00 -0.99", "O -1.05 2.09 -1.06", "O -1.05 -2.09 -1.05"]}, "Bader_charges_and_volumes_in_HSE06": "Sc +2.10 e and 7.8 Å³; Ga +1.97 e and 7.0 Å³; the perfect host's Mg +1.74 e and 4.5 Å³; the perfect host's O -1.74 e and 14.1 Å³", "elastic_dipole_eV": {"HSE06": [5.8, 5.4, 5.8, 0.0, -0.1, 0.0], "DD-r²SCAN": [6.2, 5.8, 6.2, 0.0, -0.1, 0.0], "r²SCAN": [6.2, 5.7, 6.2, 0.0, -0.1, 0.0]}, "relaxation_volume_Å3": {"HSE06": 5.4, "DD-r²SCAN": 5.4, "r²SCAN": 5.8}, "relaxation_volume_with_the_Fermi_level_at_the_conduction_band_Å3": {"HSE06": 26.1, "DD-r²SCAN": 26.1, "r²SCAN": 25.4}, "slopes_of_the_formation_energy": {"meV_per_%_of_biaxial_strain": {"(0 0 1), (1 0 0)": {"HSE06": -75, "DD-r²SCAN": -83, "r²SCAN": -82}, "(0 1 0)": {"HSE06": -82, "DD-r²SCAN": -90, "r²SCAN": -89}}, "meV_per_%_of_strain_under_uniaxial_stress": {"[1 1 0], [1 -1 0], [0 1 1], [0 1 -1]": {"HSE06": -36, "DD-r²SCAN": -39, "r²SCAN": -39}, "[1 0 -1]": {"HSE06": -41, "DD-r²SCAN": -44, "r²SCAN": -44}, "[1 0 1]": {"HSE06": -38, "DD-r²SCAN": -41, "r²SCAN": -41}}}}, {"charge": 0, "net_spin_μB": 0, "structure_in_HSE06": {"point_group_within_0.1_Å": "mm2", "in_words": "One Sc has 6 O at 2.10 to 2.25 Å, 1 Ga at 2.80 Å and 4 Mg at 2.92 Å, and lies 0.22 Å from a site of Mg, which in the perfect crystal has 6 neighbours at a mean 2.10 Å. One Ga has 2 O at 2.11 Å, 2 O at 2.27 to 2.28 Å, 2 O at 2.47 Å and 1 Sc at 2.80 Å, and lies on a site of Mg, which in the perfect crystal has 6 neighbours at a mean 2.10 Å. The host's other largest moves are O by 0.36 Å and O by 0.36 Å.", "nearest_atoms_Å": ["Ga 0.99 0.00 0.99", "Sc -0.99 0.00 -0.99", "O -1.11 2.09 -1.11", "O -1.48 0.00 1.05", "O -1.11 -2.09 -1.11", "O 1.06 0.00 -1.48", "O 0.97 0.00 3.10", "O 3.10 0.00 0.97", "O -3.23 0.00 -1.14", "O -1.14 0.00 -3.24", "O 1.00 2.27 1.00", "O 1.00 -2.28 1.00", "Mg -1.15 2.12 1.02", "Mg -1.14 -2.12 1.02", "Mg 1.02 2.12 -1.14", "Mg 1.02 -2.12 -1.14"]}, "Bader_charges_and_volumes_in_HSE06": "Sc +2.03 e and 8.2 Å³; Ga +0.82 e and 12.4 Å³", "elastic_dipole_eV": {"HSE06": [15.6, 15.9, 15.6, 0.0, -4.3, 0.0], "DD-r²SCAN": [16.5, 16.2, 16.5, 0.0, -5.6, 0.0], "r²SCAN": [15.3, 15.4, 15.3, 0.0, -4.8, 0.0]}, "relaxation_volume_Å3": {"HSE06": 15.1, "DD-r²SCAN": 14.5, "r²SCAN": 14.7}, "slopes_of_the_formation_energy": {"meV_per_%_of_biaxial_strain": {"(0 0 1), (1 0 0)": {"HSE06": -215, "DD-r²SCAN": -228, "r²SCAN": -213}, "(0 1 0)": {"HSE06": -210, "DD-r²SCAN": -233, "r²SCAN": -212}}, "meV_per_%_of_strain_under_uniaxial_stress": {"[1 1 0], [1 -1 0], [0 1 1], [0 1 -1]": {"HSE06": -103, "DD-r²SCAN": -107, "r²SCAN": -101}, "[1 0 -1]": {"HSE06": -145, "DD-r²SCAN": -169, "r²SCAN": -151}, "[1 0 1]": {"HSE06": -55, "DD-r²SCAN": -49, "r²SCAN": -50}}}}, {"charge": -1, "net_spin_μB": 1, "structure_in_HSE06": {"point_group_within_0.04_Å": "mm2", "in_words": "One Sc has 6 O at 2.15 to 2.32 Å, 1 Ga at 2.71 Å, 4 Mg at 2.88 Å and 6 Mg at 3.09 to 3.10 Å, and lies 0.24 Å from a site of Mg, which in the perfect crystal has 6 neighbours at a mean 2.10 Å. One Ga has 6 O at 2.19 to 2.44 Å and 1 Sc at 2.71 Å, and lies on a site of Mg, which in the perfect crystal has 6 neighbours at a mean 2.10 Å. The host's other largest moves are O by 0.39 Å and O by 0.38 Å. The largest moments, in μB, are 0.64 on Sc.", "nearest_atoms_Å": ["Ga 0.96 0.96 0.00", "Sc -0.96 -0.96 0.00", "O 1.13 -1.48 0.00", "O -1.48 1.13 0.00", "O 3.15 0.99 0.00", "O 0.99 3.15 0.00", "O -1.12 -1.12 -2.19", "O -1.12 -1.12 2.19", "O 1.03 1.03 2.31", "O -3.27 -1.12 0.00", "O 1.03 1.03 -2.31", "O -1.12 -3.27 0.00", "Mg -1.11 1.01 2.10", "Mg 1.01 -1.11 -2.10", "Mg -1.10 1.00 -2.10", "Mg 1.00 -1.11 2.10", "Mg -1.11 -3.22 2.10", "Mg -1.11 -3.22 -2.10", "Mg -3.22 -1.11 2.10", "Mg -3.22 -1.11 -2.10"]}, "Bader_charges_and_volumes_in_HSE06": "Sc +1.56 e and 9.7 Å³; Ga +0.71 e and 12.9 Å³", "elastic_dipole_eV": {"HSE06": [19.2, 19.2, 21.7, 0.0, 0.0, -3.9], "DD-r²SCAN": [20.7, 20.7, 22.8, 0.0, 0.0, -4.6], "r²SCAN": [18.7, 18.7, 21.4, 0.0, 0.0, -4.2]}, "relaxation_volume_Å3": {"HSE06": 19.3, "DD-r²SCAN": 19.0, "r²SCAN": 18.8}, "relaxation_volume_with_the_Fermi_level_at_the_conduction_band_Å3": {"HSE06": 8.9, "DD-r²SCAN": 8.6, "r²SCAN": 9.0}, "slopes_of_the_formation_energy": {"meV_per_%_of_biaxial_strain": {"(0 0 1)": {"HSE06": -247, "DD-r²SCAN": -277, "r²SCAN": -243}, "(0 1 0), (1 0 0)": {"HSE06": -287, "DD-r²SCAN": -311, "r²SCAN": -286}}, "meV_per_%_of_strain_under_uniaxial_stress": {"[1 1 0]": {"HSE06": -77, "DD-r²SCAN": -82, "r²SCAN": -71}, "[1 -1 0]": {"HSE06": -159, "DD-r²SCAN": -179, "r²SCAN": -159}, "[1 0 -1], [0 1 1], [1 0 1], [0 1 -1]": {"HSE06": -137, "DD-r²SCAN": -146, "r²SCAN": -136}}}}], "levels": [{"transition": "(+2/0)", "above_the_valence_band_eV": {"HSE06": 5.15, "DD-r²SCAN": 6.58, "r²SCAN": 4.33}, "growth_of_its_distance_from_the_valence_band_meV_per_GPa": {"HSE06": 30, "DD-r²SCAN": 29, "r²SCAN": 28}, "growth_of_its_distance_from_the_conduction_band_meV_per_GPa": {"HSE06": 34, "DD-r²SCAN": 36, "r²SCAN": 33}}, {"transition": "(0/-1)", "above_the_valence_band_eV": {"HSE06": 6.42, "DD-r²SCAN": 7.65, "r²SCAN": 5.67}, "growth_of_its_distance_from_the_valence_band_meV_per_GPa": {"HSE06": 26, "DD-r²SCAN": 28, "r²SCAN": 26}, "growth_of_its_distance_from_the_conduction_band_meV_per_GPa": {"HSE06": 38, "DD-r²SCAN": 37, "r²SCAN": 36}}], "agreement_of_the_methods": "Each of the defect's volumes and slopes has 3 methods. Of the 24 that aren't close to zero, they agree on every sign, and their range is a median 8% of the largest size. They agree on the order of the charges' volumes. With r²SCAN in a supercell of 350 sites with its own shape and k-point, the relaxation volume of the charge +2 is 5.8 Å³ against 5.8, which differs by 1% of the host's volume per atom. Its dipole's components change by up to 0.1 eV and its principal values by 0.1, of at most 6.4. With r²SCAN in a supercell of 350 sites with its own shape and k-point, the relaxation volume of the charge 0 is 14.7 Å³ against 14.7, which differs by 0% of the host's volume per atom. Its dipole's components change by up to 0.1 eV and its principal values by 0.1, of at most 20.1. With r²SCAN in a supercell of 350 sites with its own shape and k-point, the relaxation volume of the charge -1 is 18.8 Å³ against 18.8, which differs by 0% of the host's volume per atom. Its dipole's components change by up to 0.0 eV and its principal values by 0.1, of at most 22.9.", "series_in_HSE06": {"hydrostatic_pressure": {"volume_change_%": [-1.5, 0.0, 1.5], "pressure_GPa": [2.59, 0.0, -2.42], "band_gap_eV": [6.718, 6.554, 6.395], "charge_+2": {"change_in_formation_energy_meV": [87, 0, -81], "the_same_at_the_conduction_band_meV": [414, 0, -400], "mean_distance_from_Sc_to_its_6_nearest_O_Å": [2.083, 2.091, 2.099], "mean_distance_from_Ga_to_its_6_nearest_O_Å": [2.016, 2.023, 2.03]}, "charge_0": {"change_in_formation_energy_meV": [237, 0, -233], "mean_distance_from_Sc_to_its_6_nearest_O_Å": [2.146, 2.151, 2.153], "mean_distance_from_Ga_to_its_4_nearest_O_Å": [2.179, 2.194, 2.211]}, "charge_-1": {"change_in_formation_energy_meV": [304, 0, -297], "mean_distance_from_Sc_to_its_6_nearest_O_Å": [2.214, 2.224, 2.233], "mean_distance_from_Ga_to_its_6_nearest_O_Å": [2.303, 2.315, 2.328]}, "(+2/0)_above_the_valence_band_eV": [5.227, 5.151, 5.075], "(0/-1)_above_the_valence_band_eV": [6.484, 6.417, 6.352]}, "biaxial_strain_on_(0 0 1)_unless_another_is_named": {"strain_%": [-2.0, -1.0, 0.0, 1.0, 2.0], "stress_GPa": [-7.76, -3.63, 0.0, 3.2, 6.02], "volume_change_per_unit_strain": 1.36, "band_gap_eV": [6.792, 6.671, 6.554, 6.392, 6.232], "rise_of_the_valence_top_beyond_its_mean_slope_meV": [51, 29, 0, 15, 28], "charge_+2": {"plane": ["(0 0 1)", "(0 0 1)", null, "(0 1 0)", "(0 1 0)"], "change_in_formation_energy_meV": [263, 134, 0, -49, -99], "the_same_at_the_conduction_band_meV": [738, 367, 0, -374, -744], "mean_distance_from_Sc_to_its_6_nearest_O_Å": [2.077, 2.084, 2.091, 2.098, 2.105], "mean_distance_from_Ga_to_its_6_nearest_O_Å": [2.01, 2.017, 2.023, 2.03, 2.036]}, "charge_0": {"plane": ["(0 1 0)", "(0 1 0)", null, "(0 0 1)", "(0 0 1)"], "change_in_formation_energy_meV": [453, 218, 0, -212, -416], "mean_distance_from_Sc_to_its_6_nearest_O_Å": [2.135, 2.143, 2.151, 2.152, 2.155], "mean_distance_from_Ga_to_its_4_nearest_O_Å": [2.191, 2.193, 2.194, 2.214, 2.234]}, "charge_-1": {"plane": ["(0 0 1)", "(0 0 1)", null, "(0 1 0)", "(0 1 0)"], "change_in_formation_energy_meV": [473, 226, 0, -300, -593], "mean_distance_from_Sc_to_its_6_nearest_O_Å": [2.204, 2.214, 2.224, 2.232, 2.241], "mean_distance_from_Ga_to_its_6_nearest_O_Å": [2.298, 2.306, 2.315, 2.328, 2.34]}, "(+2/0)_above_the_valence_band_eV": [5.246, 5.193, 5.151, 5.069, 4.992], "(0/-1)_above_the_valence_band_eV": [6.437, 6.424, 6.417, 6.328, 6.24], "notes": ["At +2%, (0/-1) lies in the conduction band, so the charge -1 isn't stable in the gap there, though the supercell holds it."]}, "uniaxial_stress_along_[1 1 0]_unless_another_is_named": {"strain_%": [-1.0, 0.0, 1.0], "stress_GPa": [-3.36, 0.0, 3.15], "volume_change_per_unit_strain": 0.65, "band_gap_eV": [6.59, 6.554, 6.438], "rise_of_the_valence_top_beyond_its_mean_slope_meV": [33, 0, 45], "charge_+2": {"direction": ["[1 1 0]", null, "[1 0 -1]"], "change_in_formation_energy_meV": [102, 0, 51], "the_same_at_the_conduction_band_meV": [173, 0, -182], "mean_distance_from_Sc_to_its_6_nearest_O_Å": [2.088, 2.091, 2.094], "mean_distance_from_Ga_to_its_6_nearest_O_Å": [2.02, 2.023, 2.026]}, "charge_0": {"direction": ["[1 0 1]", null, "[1 0 -1]"], "change_in_formation_energy_meV": [52, 0, -144], "mean_distance_from_Sc_to_its_6_nearest_O_Å": [2.152, 2.151, 2.16], "mean_distance_from_Ga_to_its_4_nearest_O_Å": [2.188, 2.194, 2.19]}, "charge_-1": {"direction": ["[1 1 0]", null, "[1 -1 0]"], "change_in_formation_energy_meV": [43, 0, -202], "mean_distance_from_Sc_to_its_6_nearest_O_Å": [2.221, 2.224, 2.23], "mean_distance_from_Ga_to_its_6_nearest_O_Å": [2.31, 2.315, 2.319]}, "(+2/0)_above_the_valence_band_eV": [5.127, 5.151, 5.053], "(0/-1)_above_the_valence_band_eV": [6.408, 6.417, 6.36]}}, "run_times": ["HSE06 relaxation and search for lower states of the perfect supercell, in the DFT code (160 atoms): 27 s on one H100.", "HSE06 relaxation and search for lower states, in the DFT code, 3 runs (160 atoms): 27 to 54 s each on one H100.", "HSE06 relaxations and searches for lower states under strain of the perfect supercell, in the DFT code (160 atoms): 40 s on one H100.", "HSE06 relaxations and searches for lower states under strain of the perfect supercell, in the DFT code, 6 runs (160 atoms): 38 to 82 s each on one H200.", "HSE06 relaxations and searches for lower states under strain, in the DFT code, 3 runs (160 atoms): 159 to 238 s each on one H100.", "DD-r²SCAN relaxation and search for lower states of the perfect supercell, in the DFT code (160 atoms): 33 s on one H200.", "DD-r²SCAN relaxation and search for lower states, in the DFT code, 3 runs (160 atoms): 38 to 71 s each on one H100.", "r²SCAN relaxation and search for lower states of the perfect supercell, in the DFT code (160 atoms): 104 s on 8 vCPUs (AMD EPYC).", "r²SCAN relaxation and search for lower states, in the DFT code, 3 runs (160 atoms): 174 to 354 s each on 8 vCPUs (AMD EPYC 9755).", "r²SCAN relaxation and search for lower states of the perfect supercell, in the DFT code (350 atoms): 237 s on 32 vCPUs (Intel Xeon).", "r²SCAN relaxation and search for lower states, in the DFT code, 3 runs (350 atoms): 382 to 648 s each on 32 vCPUs (AMD EPYC 9755, Intel Xeon 6975P-C)."]}